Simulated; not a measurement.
{"formula": "Sr2Ca3As4", "space_group": "P2_1/c", "property": "band gap", "method": {"name": "HSE06, without phonons or spin–orbit coupling, but for the values that name the coupling", "program": "dft", "known_error": "In our tests on 150 semiconductors to which it gave 1 to 4 eV, HSE06 missed the measured gap by 0.3 eV on average, and was up to about 1 eV too narrow in ionic ones."}, "notes": ["HSE06's band edges were sought on its k-mesh, at points where the ground state's bands lie at or near their edges, and where its own levels pointed to a narrower gap. So a place that symmetry doesn't fix is usually taken from those bands, and is only rough.", "Coordinates of k are in the reciprocal axes of the conventional cell."], "values": {"band_gap_eV": 1.03, "gap_type": "indirect", "valence_top_at": "near k = (0.01, 0, −0.36)", "conduction_bottom_at": "near k = (0.01, 0.47, −0.01)", "least_direct_gap_eV": 1.16, "least_direct_gap_at": "near k = (0.01, 0.03, 0.43)", "band_gap_with_spin_orbit_eV": 1.03}, "structure": {"cell": {"a": 8.422, "b": 7.887, "c": 7.839, "beta": 113.66}, "sites": [["Sr", "4e", 0.3115, 0.1815, 0.451], ["Ca", "2a", 0, 0, 0], ["Ca", "4e", 0.2819, 0.6516, 0.2846], ["As", "4e", 0.0042, 0.1145, 0.6151], ["As", "4e", 0.3969, 0.5381, 0.6763]], "relaxed_in": "r²SCAN+rVV10", "starting_structure": "a guess, made by putting other elements into another crystal's structure, and relaxing or resizing it with learned potentials"}, "ground_state": {"method": "r²SCAN+rVV10", "program": "dft", "energy_above_hull_meV_per_atom": 0, "band_gap_eV": 0.68, "magnetic_order": "none"}, "notes_on_the_results": {"notes": ["Spin–orbit coupling doesn't change the gap in r²SCAN on this structure, and so is taken not to change HSE06's."]}, "run_times": {"this_property": ["HSE06 single point with band energies (18 atoms, 36 k-points, bands at 12 k-points): 60 s on 32 vCPUs (AMD EPYC).", "r²SCAN single point (18 atoms, 3×3×3 k-mesh): 15 s on 4 vCPUs (AMD EPYC).", "r²SCAN single point (18 atoms, 90 k-points): 13 s on 16 vCPUs (AMD EPYC).", "r²SCAN single point with band energies, 6 runs (18 atoms, 48 k-points): from 10 s (bands at 15 k-points) to 25 s (bands at 113 k-points) on 16 vCPUs (AMD EPYC), summing to 96 s.", "r²SCAN+SOC single point with band energies (18 atoms, 36 k-points, with a search for the band edges over many further k-points): 37 s on 16 vCPUs (AMD EPYC).", "Together these used 72 vCPU-minutes.", "Of these, the runs added for a study of the band edges with spin–orbit coupling (methods run: r²SCAN, r²SCAN+SOC) used 40 vCPU-minutes.", "A calculation may also rest on runs that weren't added for it."]}}